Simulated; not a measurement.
{"formula": "Mg3Zn3In8", "space_group": "Immm", "property": "Bader charges", "method": {"name": "r²SCAN, with Bader's analysis of the density", "program": "our DFT code", "known_error": "In our tests on over 100 crystals, our DFT code's and VASP's mean charges of an element differed by 0.01 e in the median, and by about 0.3 e at most, in perchlorates, where our DFT code's match a calculation with all the electrons."}, "notes": ["Sites are numbered by element in the order of the structure's list, and are given only where an element's atoms differ by 0.05 e or more.", "A Bader charge is not an oxidation state: in a salt it's usually smaller, and in an alloy it also counts how the atoms share the space.", "Our own script averages the atoms' charges, and gives any maximum of the density on a bond between two like atoms of a non-metal or metalloid to those atoms.", "Electrons between the atoms, as in an electride, count as an atom's unless the density has a maximum there."], "caution": "The crystal's structure or ground state is in some doubt; see the notes after the results.", "structure": {"cell": {"a": 4.288, "b": 12.154, "c": 12.227}, "sites": [["Mg", "2a", 0, 0, 0], ["Mg", "4i", 0, 0, 0.2858], ["Zn", "2d", 0.5, 0, 0.5], ["Zn", "4h", 0, 0.1192, 0.5], ["In", "8l", 0, 0.3078, 0.1383], ["In", "8l", 0, 0.3702, 0.3735]], "relaxed_in": "r²SCAN", "starting_structure": "a guess, made by putting other elements into a known structure and scaling its cell"}, "values": {"mean_charges_e": {"Mg": 1.43, "Zn": -0.35, "In": -0.41}, "charges_of_unlike_sites_e": {"Zn1": -0.21, "Zn2": -0.41, "In1": -0.17, "In2": -0.65}, "mean_basin_volumes_Å3": {"Mg": 9.0, "Zn": 19.0, "In": 29.3}}, "ground_state": {"method": "r²SCAN", "program": "our DFT code", "energy_above_hull_meV_per_atom": 78, "magnetic_order": "none"}, "notes_on_the_results": {"notes": ["The remaining notes are on the crystal's structure and ground state.", "The crystal's relaxation moved far from the starting structure."]}, "run_times": {"this_property": ["Our DFT code, r²SCAN single point with Bader charges (14 atoms, 288 k-points): 18 s on 16 vCPUs (AMD EPYC)."]}}